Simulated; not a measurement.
{"material": "P2₁/c MoO₂(010) on F-43m CdTe(100)", "family": "metals on semiconductors and insulators", "design": {"substrate": "CdTe", "film": "MoO2", "fit": 1}, "method": "One abrupt interface between two stoichiometric slabs in vacuum, at 0 K, with the film strained to the substrate. Indices are on the axes of each space group's standard setting. Each crystal was relaxed beforehand in r²SCAN+rVV10 in VASP. The learned potential PET-MAD ranked its faces and endings, and with D3 chose the arrangement, and but for magnetic metals and some other magnets set the film's thinning and inner displacements and each slab's far face, which DFT holds as they are. r²SCAN+rVV10 in our DFT code (PAW, 480 eV, dipole correction) relaxed up to 6 Å on each side of the interface, and the same atoms of each slab alone, for up to three pairs of endings. The values are those of the pair with the highest work of separation less the cost of its two cuts, which is the potential's less what the bare slabs gain in DFT. Band edges are those of the unstrained bulk crystals in HSE06, plus any spin–orbit shift from r²SCAN in VASP, lined up by the atoms' potentials in each slab's middle, and followed to the interface along any field there.", "check_against_measurements": {"summary": "The barriers were compared with published measurements on 249 pairs, whatever face was measured and with a pair's two barriers related by its measured gap, and were 0.45 eV off for electrons and 0.53 for holes (root mean square), with the largest misses on wide gaps. Their differences between two substrates under one metal beat predicting none, though for electrons only narrowly without the gaps of over 5 eV, but those between two metals on one substrate didn't: they were 0.44 eV off against 0.38, though 70% of those measured at 0.2 eV or more had the right sign. The works were compared with those of 62 pairs, mostly from liquid drops on ceramics or glass and then raised by 28% (the median by which the solid metals' calculated surface energies exceed their liquids' measured surface tensions), and were 0.76 J/m² too high on average, most of all on nitrides, SiC and diamond, and their differences were worse than predicting none (1.04 against 0.54 J/m²). The dipole is unchecked. Where two metals' barriers were calculated to differ by 0.65 eV or more, the measured difference was typically a third of that, so a ranking of metals is the calculation's, and may not hold in real contacts. The 25 electron barriers that were calculated at 0.6 eV or less, with 1.5 eV or more for holes, were 0.5 eV too low on average. About a fifth of the library was added after this comparison: most of its magnets, ordered alloys and semimetals, every crystal of over 24 atoms, and those with Pr, Nd or a noble gas. Eleven electron barriers with those metals, seven of them Cr's, were then 0.77 eV off, or 0.43 without Cr on BN, which was 2.2 eV too low. Three more were stopped unfinished.", "properties": {"electron barrier": {"bar": "missed, with an error in a change of substrate of 0.63 eV, against a bar of 0.40 and 1.31 for predicting no change", "least_change_taken_as_resolved": "0.65 eV"}, "hole barrier": {"bar": "missed, with an error in a change of substrate of 0.80 eV, against a bar of 0.40 and 1.71 for predicting no change", "least_change_taken_as_resolved": "0.8 eV"}}, "failed": {"a barrier's change between two metals on one substrate": "an error of 0.44 eV, against a bar of 0.40 and 0.38 for predicting no change", "work of separation": "an error in a change of 1.04 J/m², against a bar of 0.45 and 0.54 for predicting no change"}}, "known_limit": "Against measurements of liquid metals on crystals with a gap, this method's works of separation did worse than predicting no change. They are those of ideal, clean faces, and can be many times the measured ones, above all on diamond, SiC and nitrides. Our DFT code often warns that a k-mesh, which is shifted off Γ, lacks the crystal's symmetry. For 107 bulk crystals with that warning, the HSE06 gaps were within 0.1 eV of VASP's. Its effect on the slabs is untested.", "warnings": ["MoO₂ is taken to have no magnetic order, and so has no spin here, whether or not r²SCAN would give it a moment.", "Nothing tests how far the two crystals would react in time, or whether this interface could be grown. Other faces, endings or oxygen contents can give very different values."], "caution": "Some of these results are doubtful; see the notes after them.", "substrate": {"formula": "CdTe", "space_group": "F-43m", "lattice_lengths_A": [6.527, 6.527, 6.527], "face": "(100)", "cells_in_the_ending": 2, "outer_planes_before_relaxing": "Te, Cd₂ at 1.6 Å", "on_the_relaxed_bare_face": "each element's outermost atom lies at a depth of 0.0 Å for Te and 1.1 Å for Cd", "hse06_gap_eV": 1.29, "r2scan_rvv10_gap_without_spin_orbit_coupling_eV": 1.17, "spin_orbit_coupling_included": true, "bare_ionisation_energy_eV": 5.92, "bare_electron_affinity_eV": 4.63}, "film": {"formula": "MoO2", "space_group": "P2_1/c", "lattice_lengths_A": [5.534, 4.865, 5.636], "face": "(010)", "cells_in_the_ending": 1, "outer_planes_before_relaxing": "O₂, Mo₂ at 1.1 Å, O₂ at 2.1 Å, O₂ at 2.5 Å", "on_the_relaxed_bare_face": "each element's outermost atom lies at a depth of 0.0 Å for O and 1.3 Å for Mo", "note": "The lattice lengths are the unstrained crystal's, and the bare levels the strained film's.", "bare_work_function_eV": 6.21}, "fit": "5 cells of MoO₂(010) on 6 of CdTe(100), with [201] along [01-1], in 127.8 Å² and 234 atoms; the film is strained by −1.7% and −3.6% in the plane and +2.9% along its normal", "values": {"electron_barrier_eV": 0.33, "hole_barrier_eV": 0.96, "work_of_separation_J_per_m2": 0.65, "shortest_distance_across_A": 2.22, "interface_dipole_eV": 1.25}, "standard_errors": {"work_of_separation_J_per_m2": 0.2, "electron_barrier_eV": 0.55, "hole_barrier_eV": 0.55, "interface_dipole_eV": 0.23, "shortest_distance_across_A": 0.09}, "definitions": {"electron_barrier_eV": "The substrate's conduction edge less the Fermi level.", "hole_barrier_eV": "The Fermi level less the substrate's valence edge.", "work_of_separation_J_per_m2": "The energy to part the interface into two relaxed slabs, with the film still strained.", "shortest_distance_across_A": "The shortest distance between an atom of the substrate and one of the film.", "interface_dipole_eV": "How far joining raises the film's levels against the substrate's, from where a common vacuum level puts them.", "standard_errors": "Rough allowances for tied endings, a field in a slab, charge in r²SCAN's bands or a semimetal's gap on the k-mesh. They aren't statistical, and leave out the method's own error."}, "search": ["the learned potential PET-MAD, with D3's dispersion, relaxed 32 placings of 2 pairs of endings, and has a work of separation of 0.49 J/m² for this one", "CdTe(100) is made neutral by a partly filled outer plane, and ends, before relaxing and in 2 cells of its face, in Te, Cd₂ at 1.6 Å", "MoO₂ ends, before relaxing and in one cell of its face, in O₂, Mo₂ at 1.1 Å, O₂ at 2.1 Å, O₂ at 2.5 Å"], "other_endings": ["in the same DFT with CdTe ending in Cd, Te₂ at 1.6 Å, which ranks 0.15 J/m² behind: electron barrier 1.43 eV, hole barrier −0.14 eV, dipole +0.79 eV and work of separation 0.26 J/m², with a bare ionisation energy of 5.28 eV for CdTe and O–Cd nearest across (its joined cell's furthest atom, of Cd, moved 1.41 Å; less sure, for charge in r²SCAN's own bands, a negative barrier, a rearranged joined cell and a rearranged bare slab)", "another pair of endings ties with the first, in this ranking or in the potential's alone, so its values could have come first"], "bonding": "shortest distance across 2.22 Å (O–Cd, the film's atom first); contacts within 1.17 times their covalent radii and 0.7 Å of both atoms' shortest: O–Cd 3.9 per nm² at 2.22–2.30 Å, Mo–Te 6.3 per nm² at 2.88–3.21 Å", "structure": {"cell_A": [[0.0, 9.23, 0.0], [-13.846, -4.615, 0.0], [0.0, 0.0, 50.4]], "symbols": "Te Cd Cd Te Te Cd Cd Te Te Cd Cd Te Te Cd Cd Te Te Cd Cd Te Te Cd Cd Te Te Cd Cd Te Te Cd Cd Te Te Cd Cd Te Te Cd Cd Te Te Cd Cd Te Te Cd Cd Te Te Cd Cd Te Te Cd Cd Te Te Cd Cd Te Te Cd Cd Te Te Cd Cd Te Te Cd Cd Te Te Cd Cd Te Te Cd Cd Te Te Cd Cd Te O O Mo Mo O O O O Mo Mo O O O O Mo Mo O O O O Mo Mo O O O O Mo Mo O O O O Mo Mo O O O O Mo Mo O O O O Mo Mo O O O O Mo Mo O O O O Mo Mo O O O O Mo Mo O O O O Mo Mo O O O O Mo Mo O O O O Mo Mo O O O O Mo Mo O O O O Mo Mo O O O O Mo Mo O O O O Mo Mo O O O O Mo Mo O O O O Mo Mo O O O O Mo Mo O O O O Mo Mo O O O O Mo Mo O O O O Mo Mo O O O O Mo Mo O O", "substrate_atoms": 84, "positions_from_the_learned_potential_A": [[-9.25, 2.3, 7.09], [-13.84, -4.02, 9.16], [-9.22, 4.02, 9.15], [-6.92, 4.62, 10.68], [-11.53, 4.62, 10.67], [-11.51, -2.3, 12.33], [-11.56, 2.32, 12.33], [-9.23, 2.31, 13.95], [-9.23, -2.31, 13.95], [-9.23, -0.0, 15.58], [-9.23, 4.62, 15.58], [-6.92, 4.62, 17.21], [-11.54, 4.62, 17.21], [-11.54, -2.31, 18.85], [-11.54, 2.31, 18.85], [-9.23, 2.31, 20.48], [-9.23, -2.31, 20.48], [-9.23, -0.0, 22.11], [-9.23, 4.62, 22.11], [-6.92, 4.62, 23.74], [-11.54, 4.62, 23.74], [-6.88, 2.32, 25.41], [-6.89, 6.9, 25.44], [-9.25, 2.17, 27.0], [-9.15, -2.46, 27.26], [-9.2, -0.06, 28.73], [-9.52, 4.33, 28.78], [-12.11, 3.91, 29.79], [-0.02, 2.3, 7.09], [-4.61, 5.21, 9.16], [-13.83, -0.6, 9.15], [-11.54, 0.01, 10.68], [-2.3, 4.62, 10.67], [-2.28, 6.93, 12.33], [-2.33, 2.32, 12.33], [0.0, 2.31, 13.95], [-0.0, 6.92, 13.95], [-0.0, 0.0, 15.58], [0.0, 4.62, 15.58], [-11.54, -0.0, 17.21], [-2.31, 4.62, 17.21], [-2.31, 6.92, 18.85], [-2.31, 2.31, 18.85], [-0.0, 2.31, 20.48], [-0.0, 6.92, 20.48], [-0.0, 0.0, 22.11], [0.0, 4.62, 22.11], [-11.54, 0.0, 23.74], [-2.31, 4.62, 23.74], [-11.15, -2.31, 25.29], [-11.59, 2.32, 25.37], [-13.76, -2.44, 26.4], [-0.08, 7.33, 26.88], [-0.1, 1.21, 28.99], [-0.15, 4.73, 27.31], [-1.2, 3.8, 29.75], [-4.64, 6.91, 7.09], [-9.23, 0.59, 9.16], [-4.6, -0.6, 9.15], [-2.31, 0.01, 10.68], [-6.92, 0.01, 10.67], [-6.9, 2.31, 12.33], [-6.94, -2.3, 12.33], [-4.62, 6.92, 13.95], [-4.62, 2.31, 13.95], [-4.62, 4.62, 15.58], [-4.62, 0.0, 15.58], [-2.31, -0.0, 17.21], [-6.92, 0.0, 17.21], [-6.92, 2.31, 18.85], [-6.92, -2.31, 18.85], [-4.62, 6.92, 20.48], [-4.62, 2.31, 20.48], [-4.62, 4.62, 22.11], [-4.62, 0.0, 22.11], [-2.31, 0.0, 23.74], [-6.92, 0.0, 23.74], [-2.39, 6.94, 25.35], [-2.55, 2.29, 25.3], [-4.6, 6.89, 27.17], [-4.62, 2.47, 27.15], [-3.77, 4.73, 28.86], [-4.98, 0.07, 28.55], [-7.04, 0.82, 30.4], [-5.01, -0.3, 43.31], [-3.32, 1.87, 43.08], [-1.73, 5.52, 41.94], [-2.95, 3.3, 41.86], [-1.93, 7.33, 41.1], [-0.67, 0.41, 41.04], [-3.38, 0.38, 40.55], [-1.85, 2.67, 40.5], [-2.94, 7.99, 39.47], [-1.79, 0.89, 39.4], [-2.87, 6.19, 38.52], [-1.34, 8.49, 38.42], [-4.13, -0.73, 38.04], [-2.88, 1.59, 37.96], [-1.79, 5.51, 36.99], [-2.92, 3.36, 36.93], [-1.84, 7.28, 36.0], [-0.6, 0.37, 35.9], [-3.37, 0.38, 35.54], [-1.83, 2.68, 35.42], [-2.93, 7.98, 34.52], [-1.79, 0.89, 34.45], [-2.86, 6.2, 33.5], [-1.36, 8.49, 33.39], [-4.18, -0.73, 33.09], [-2.88, 1.53, 32.87], [-1.87, 5.57, 32.0], [-2.99, 3.42, 31.96], [-1.5, 7.05, 30.85], [-0.73, 0.54, 31.06], [-2.24, 4.32, 43.31], [-0.55, 6.49, 43.08], [-12.8, -3.71, 41.94], [-0.18, 7.92, 41.86], [-13.01, -1.9, 41.1], [-11.75, 0.41, 41.04], [-0.61, 4.99, 40.55], [-12.92, 2.67, 40.5], [-0.17, 3.37, 39.47], [-12.87, 0.89, 39.4], [-0.11, 1.58, 38.52], [-12.41, -0.74, 38.42], [-1.36, 3.88, 38.04], [-0.11, 6.2, 37.96], [-12.87, -3.72, 36.99], [-0.15, 7.97, 36.93], [-12.91, -1.95, 35.98], [-11.66, 0.36, 35.86], [-0.61, 5.01, 35.52], [-12.91, 2.67, 35.43], [-0.17, 3.38, 34.5], [-12.89, 0.91, 34.41], [-0.1, 1.6, 33.51], [-12.45, -0.7, 33.32], [-1.38, 3.92, 33.0], [-0.09, 6.2, 32.82], [-12.9, -3.69, 32.04], [-0.22, 8.04, 31.92], [-12.49, -2.18, 30.83], [-10.66, -0.13, 30.5], [-13.32, 4.32, 43.31], [-11.62, -2.74, 43.08], [-10.04, 0.9, 41.94], [-11.26, -1.31, 41.86], [-10.24, 2.72, 41.1], [-8.98, 5.02, 41.04], [-11.69, 4.99, 40.55], [-10.15, -1.94, 40.5], [-11.25, 3.37, 39.47], [-10.1, 5.51, 39.4], [-11.18, 1.58, 38.52], [-9.64, 3.88, 38.42], [-12.43, 3.88, 38.04], [-11.19, -3.03, 37.96], [-10.1, 0.89, 36.99], [-11.22, -1.26, 36.93], [-10.13, 2.65, 35.96], [-8.89, 4.97, 35.87], [-11.66, 4.99, 35.53], [-10.13, -1.96, 35.42], [-11.24, 3.37, 34.5], [-10.09, 5.5, 34.44], [-11.22, 1.59, 33.37], [-9.68, 3.91, 33.29], [-12.47, 3.91, 33.05], [-11.13, -3.01, 32.89], [-10.06, 0.93, 32.06], [-11.27, -1.25, 31.98], [-9.78, 2.41, 30.85], [-8.13, 4.54, 30.54], [-10.55, -0.3, 43.31], [-8.85, 1.87, 43.08], [-7.27, 5.52, 41.94], [-8.49, 3.3, 41.86], [-7.47, -1.9, 41.1], [-6.21, 0.41, 41.04], [-8.92, 0.38, 40.55], [-7.38, 2.67, 40.5], [-8.48, -1.24, 39.47], [-7.33, 0.89, 39.4], [-8.41, 6.19, 38.52], [-6.87, -0.74, 38.42], [-9.66, -0.73, 38.04], [-8.42, 1.59, 37.96], [-7.33, 5.51, 36.99], [-8.45, 3.36, 36.93], [-7.36, -1.97, 35.98], [-6.12, 0.36, 35.9], [-8.89, 0.33, 35.55], [-7.35, 2.65, 35.43], [-8.44, -1.28, 34.52], [-7.29, 0.85, 34.46], [-8.39, 6.18, 33.39], [-6.88, -0.73, 33.34], [-9.59, -0.78, 32.92], [-8.46, 1.58, 33.07], [-7.29, 5.51, 32.05], [-8.48, 3.3, 32.0], [-6.79, 6.8, 30.72], [-4.35, -0.52, 30.66], [-7.78, 4.32, 43.31], [-6.09, 6.49, 43.08], [-4.5, 0.9, 41.94], [-5.72, -1.31, 41.86], [-4.7, 2.72, 41.1], [-3.44, 5.02, 41.04], [-6.15, 4.99, 40.55], [-4.62, 7.29, 40.5], [-5.71, 3.37, 39.47], [-4.56, 5.51, 39.4], [-5.64, 1.58, 38.52], [-4.11, 3.88, 38.42], [-6.89, 3.88, 38.04], [-5.65, 6.2, 37.96], [-4.56, 0.89, 36.99], [-5.69, -1.26, 36.93], [-4.6, 2.66, 36.0], [-3.37, 4.98, 35.91], [-6.15, 4.96, 35.52], [-4.6, 7.27, 35.46], [-5.67, 3.34, 34.53], [-4.55, 5.49, 34.47], [-5.65, 1.55, 33.44], [-4.09, 3.86, 33.43], [-6.78, 3.83, 32.89], [-5.62, 6.2, 32.92], [-4.52, 0.92, 31.99], [-5.73, -1.28, 31.9], [-4.16, 2.37, 30.79], [-3.61, 5.1, 31.07]], "relaxed_positions_A": [[-9.25, 2.3, 7.09], [-13.84, -4.02, 9.16], [-9.22, 4.02, 9.15], [-6.92, 4.62, 10.68], [-11.53, 4.62, 10.67], [-11.51, -2.3, 12.33], [-11.56, 2.32, 12.33], [-9.23, 2.31, 13.95], [-9.23, -2.31, 13.95], [-9.23, 0.0, 15.58], [-9.23, 4.62, 15.58], [-6.92, 4.62, 17.21], [-11.54, 4.62, 17.21], [-11.54, -2.31, 18.85], [-11.54, 2.31, 18.85], [-9.23, 2.31, 20.48], [-9.23, -2.31, 20.48], [-9.23, 0.0, 22.11], [-9.23, 4.62, 22.11], [-6.92, 4.62, 23.74], [-11.54, 4.62, 23.74], [-6.9, 2.31, 25.42], [-6.89, 6.9, 25.44], [-9.26, 2.28, 27.01], [-9.15, -2.37, 27.24], [-9.3, 0.04, 28.71], [-9.42, 4.48, 28.83], [-11.99, 4.01, 29.76], [-0.02, 2.3, 7.09], [-4.61, 5.21, 9.16], [-13.83, -0.6, 9.15], [-11.54, 0.01, 10.68], [-2.3, 4.62, 10.67], [-2.28, 6.93, 12.33], [-2.33, 2.32, 12.33], [0.0, 2.31, 13.95], [0.0, 6.92, 13.95], [0.0, 0.0, 15.58], [0.0, 4.62, 15.58], [-11.54, 0.0, 17.21], [-2.31, 4.62, 17.21], [-2.31, 6.92, 18.85], [-2.31, 2.31, 18.85], [0.0, 2.31, 20.48], [0.0, 6.92, 20.48], [0.0, 0.0, 22.11], [0.0, 4.62, 22.11], [-11.54, 0.0, 23.74], [-2.31, 4.62, 23.74], [-11.2, -2.31, 25.31], [-11.62, 2.33, 25.39], [-13.83, -2.58, 26.36], [-0.08, 7.28, 26.94], [0.01, 1.33, 29.06], [-0.18, 4.63, 27.15], [-1.17, 3.87, 29.69], [-4.64, 6.91, 7.09], [-9.23, 0.59, 9.16], [-4.6, -0.6, 9.15], [-2.31, 0.01, 10.68], [-6.92, 0.01, 10.67], [-6.9, 2.31, 12.33], [-6.94, -2.3, 12.33], [-4.62, 6.92, 13.95], [-4.62, 2.31, 13.95], [-4.62, 4.62, 15.58], [-4.62, 0.0, 15.58], [-2.31, 0.0, 17.21], [-6.92, 0.0, 17.21], [-6.92, 2.31, 18.85], [-6.92, -2.31, 18.85], [-4.62, 6.92, 20.48], [-4.62, 2.31, 20.48], [-4.62, 4.62, 22.11], [-4.62, 0.0, 22.11], [-2.31, 0.0, 23.74], [-6.92, 0.0, 23.74], [-2.37, 6.94, 25.38], [-2.64, 2.29, 25.32], [-4.6, 6.87, 27.19], [-4.67, 2.48, 27.23], [-3.81, 4.77, 28.96], [-5.04, 0.04, 28.58], [-7.17, 0.68, 30.5], [-4.97, -0.33, 43.36], [-3.28, 1.83, 43.13], [-1.69, 5.48, 41.98], [-2.91, 3.27, 41.91], [-1.89, 7.3, 41.14], [-0.63, 0.37, 41.08], [-3.34, 0.34, 40.6], [-1.81, 2.64, 40.54], [-2.9, 7.95, 39.51], [-1.75, 0.86, 39.45], [-2.84, 6.16, 38.57], [-1.3, 8.46, 38.47], [-4.09, -0.77, 38.09], [-2.84, 1.55, 38.01], [-1.75, 5.47, 37.04], [-2.88, 3.32, 36.97], [-1.81, 7.25, 36.06], [-0.58, 0.34, 35.96], [-3.35, 0.35, 35.57], [-1.8, 2.65, 35.46], [-2.91, 7.96, 34.56], [-1.76, 0.85, 34.5], [-2.82, 6.16, 33.61], [-1.32, 8.42, 33.48], [-4.13, -0.77, 33.1], [-2.83, 1.49, 32.9], [-1.83, 5.53, 32.09], [-2.92, 3.43, 32.01], [-1.62, 7.1, 30.98], [-0.69, 0.47, 31.09], [-2.2, 4.28, 43.36], [-0.51, 6.45, 43.13], [-12.77, -3.75, 41.98], [-0.14, 7.88, 41.91], [-12.97, -1.93, 41.14], [-11.71, 0.37, 41.08], [-0.57, 4.95, 40.6], [-12.88, 2.64, 40.54], [-0.13, 3.34, 39.51], [-12.83, 0.86, 39.45], [-0.07, 1.54, 38.57], [-12.37, -0.77, 38.47], [-1.32, 3.85, 38.09], [-0.07, 6.17, 38.01], [-12.83, -3.76, 37.04], [-0.11, 7.94, 36.97], [-12.88, -1.98, 36.05], [-11.64, 0.34, 35.94], [-0.57, 4.99, 35.55], [-12.87, 2.64, 35.47], [-0.12, 3.35, 34.54], [-12.83, 0.87, 34.46], [-0.06, 1.57, 33.6], [-12.34, -0.76, 33.43], [-1.3, 3.86, 33.04], [-0.03, 6.14, 32.87], [-12.91, -3.79, 32.09], [-0.22, 8.0, 32.01], [-12.66, -2.06, 31.02], [-10.57, -0.26, 30.61], [-13.28, 4.28, 43.36], [-11.58, -2.78, 43.13], [-10.0, 0.87, 41.98], [-11.22, -1.35, 41.91], [-10.2, 2.68, 41.14], [-8.94, 4.99, 41.08], [-11.65, 4.95, 40.6], [-10.11, -1.98, 40.54], [-11.21, 3.34, 39.51], [-10.06, 5.47, 39.45], [-11.14, 1.54, 38.57], [-9.6, 3.84, 38.47], [-12.39, 3.85, 38.09], [-11.15, -3.06, 38.01], [-10.06, 0.86, 37.04], [-11.18, -1.29, 36.97], [-10.09, 2.63, 36.02], [-8.87, 4.95, 35.92], [-11.63, 4.97, 35.57], [-10.11, -1.98, 35.44], [-11.2, 3.34, 34.52], [-10.05, 5.46, 34.46], [-11.12, 1.59, 33.47], [-9.64, 3.86, 33.35], [-12.43, 3.86, 33.1], [-11.08, -3.07, 32.83], [-9.89, 0.99, 32.09], [-11.29, -1.3, 31.99], [-9.79, 2.36, 30.74], [-8.16, 4.58, 30.66], [-10.51, -0.33, 43.36], [-8.82, 1.83, 43.13], [-7.23, 5.48, 41.98], [-8.45, 3.27, 41.91], [-7.43, -1.93, 41.14], [-6.17, 0.37, 41.08], [-8.88, 0.34, 40.6], [-7.35, 2.64, 40.54], [-8.44, -1.28, 39.51], [-7.29, 0.86, 39.45], [-8.37, 6.16, 38.57], [-6.83, -0.77, 38.47], [-9.62, -0.77, 38.09], [-8.38, 1.55, 38.01], [-7.29, 5.47, 37.04], [-8.42, 3.32, 36.97], [-7.33, -1.99, 36.04], [-6.09, 0.33, 35.98], [-8.86, 0.3, 35.6], [-7.32, 2.62, 35.48], [-8.43, -1.3, 34.53], [-7.25, 0.8, 34.53], [-8.35, 6.18, 33.41], [-6.81, -0.82, 33.47], [-9.54, -0.78, 32.92], [-8.38, 1.54, 33.18], [-7.2, 5.57, 32.06], [-8.52, 3.15, 32.02], [-6.37, 6.57, 30.66], [-4.4, -0.44, 30.71], [-7.74, 4.28, 43.36], [-6.05, 6.45, 43.13], [-4.46, 0.87, 41.98], [-5.68, -1.35, 41.91], [-4.66, 2.68, 41.14], [-3.4, 4.99, 41.08], [-6.11, 4.95, 40.6], [-4.58, 7.25, 40.54], [-5.67, 3.34, 39.51], [-4.52, 5.47, 39.45], [-5.6, 1.54, 38.57], [-4.07, 3.84, 38.47], [-6.86, 3.85, 38.09], [-5.61, 6.17, 38.01], [-4.52, 0.86, 37.04], [-5.65, -1.29, 36.97], [-4.57, 2.63, 36.04], [-3.35, 4.95, 35.98], [-6.12, 4.93, 35.56], [-4.58, 7.23, 35.49], [-5.67, 3.31, 34.53], [-4.51, 5.43, 34.54], [-5.61, 1.52, 33.5], [-4.04, 3.79, 33.5], [-6.79, 3.84, 32.88], [-5.53, 6.12, 32.98], [-4.49, 0.93, 32.03], [-5.67, -1.41, 32.01], [-4.38, 2.47, 30.98], [-3.55, 5.1, 31.15]], "largest_force_eV_per_A": 0.075}, "notes_on_the_results": {"warnings": ["CdTe's bare levels, and so the dipole, are those of its partly filled plane, and may be far from a real surface's. So may the line-up, where the crystals hardly bond.", "The joined cell has rearranged, moving an atom of Cd in CdTe by 1.5 Å and an atom of O in MoO₂ by 1.9 Å, and another search could end elsewhere.", "Alone, the slab of CdTe has rearranged, moving an atom of Cd by 2.1 Å. Its bare levels are that slab's, and the work is measured against it."]}, "run_times": ["structure search with the learned potential PET-MAD and D3 (234 atoms): 700 s on 16 vCPUs (AMD EPYC).", "r²SCAN+rVV10 potentials and edges of a bulk crystal in our DFT code (2 atoms): 4 s on 16 vCPUs (AMD EPYC).", "HSE06 band edges of a bulk crystal in our DFT code (2 atoms): 9 s on 16 vCPUs (AMD EPYC).", "r²SCAN+rVV10 relaxation of a slab in our DFT code, 7 runs (84 to 234 atoms): 239 to 4,200 s each on 16 vCPUs (Intel Xeon).", "r²SCAN+rVV10 single point of a slab in our DFT code, 2 runs (234 atoms): 312 to 500 s each on 60 vCPUs (AMD EPYC, Intel Xeon).", "r²SCAN+rVV10 single point of a slab in our DFT code, 3 runs (84 to 150 atoms): 179 to 382 s each on 16 vCPUs (Intel Xeon)."]}